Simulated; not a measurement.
{"property": "how strain changes a point defect's energies", "host": "wurtzite AlN", "formula": "AlN", "defect": "Sc on a site of Al paired with Y on a site of Al", "symbol": "Sc_Al–Y_Al", "method": "Plane-wave PAW DFT, in a supercell of 300 sites with one k-point at Γ, Gaussian smearing of 0.01 eV and no symmetry, at 0 K and without vibrations, dispersion or spin–orbit coupling. Each charge starts from its own lowest site, structure and spin, which a search of many sites, rebonded shapes and random moves had found in r²SCAN and HSE06, without strain and with an older build. HSE06 relaxed the atoms to 0.005 eV/Å without strain, and to 0.01 at each strain of the series. DD-r²SCAN, r²SCAN and HSEsol each moved the atoms again, without strain. Each method has its own lattice and elastic constants, and its cutoff's middle is 510 eV in HSE06, 570 eV in DD-r²SCAN, 570 eV in r²SCAN and 570 eV in HSEsol. DD-r²SCAN is a dielectric-dependent global hybrid on r²SCAN, whose 23.6% of exact exchange is the inverse of r²SCAN's optical permittivity. G₀W₀ gives only the slope of the host's gap, on r²SCAN's orbitals and lattice and among 6×6×2 k-points, and warned that its gap or screening isn't converged. Each relaxed cell was searched for lower electronic states, with an open shell's net spin held. A strained one starts from the unstrained structure and magnetic order, so another form may come lower under strain. Dipoles come from the stress less the perfect supercell's, averaged over the defect's own symmetry. Charged formation energies have Kumagai and Oba's correction, with r²SCAN's static permittivity and its slope in the strain. Their dipoles take the band edge's own slope, in place of the program's estimated offset.", "known_error": "Against measurements, and as a share of their mean size, HSE06 missed the volumes of 12 dopants in Si, Ge, GaAs and diamond by 20% on average, the pressure shifts of 16 levels in Si, Ge, GaAs and InP by 19%, and the traceless dipoles of 6 defects in Si and diamond by 26%, with every clear sign right. Most of those levels' shifts are largely the band's own. No other host was checked, and so no oxide or nitride.", "definitions": "Strain and stress are positive in tension. The conventional cell's a lies along x and its b in the plane of x and y, and tensors are listed as xx, yy, zz, yz, xz and xy. The elastic dipole is minus the formation energy's slope in the strain, with the atoms' chemical potentials fixed. The relaxation volume is that energy's slope in the pressure, where 1 Å³ is 6.24 meV/GPa. It's the crystal's change of volume at a fixed number of sites. An atom's listed neighbours are only its nearest, and may leave out bonds that are over about a tenth longer. A charged defect's values depend on where its electrons go, and have the Fermi level tied to the valence band's top unless they name the conduction band. Where a strain splits either edge, dipoles and slopes take its mean, while the series takes the highest valence state and the lowest conduction one. Under biaxial strain the crystal is a film on the named plane with a free face, and under uniaxial stress a bar along the named direction with free sides, both by linear elasticity. Slopes are for the printed orientation under each equivalent plane or direction. The series takes at each sign the one that lowers the energy most, as if the defect could turn. Each charge is oriented and turned by itself, so the difference of two charges' printed slopes needn't be a level's. The values hold only for the printed form and its copies under the host's symmetry. Any form on an unlike site or along an unlike bond (basal instead of along c, or the reverse) wasn't strained, though it can lie close in energy and have slopes of the other sign.", "notes": ["At the charge +1: In the search this pair lay above its separated parts at every Fermi level, so it isn't bound, and would last only while they can't move.", "r²SCAN has no value for the charge +1, since a carrier spread over the supercell."], "host_crystal": {"space_group": "P6_3mc", "a_b_c_Å": {"HSE06": [3.105, 3.105, 4.968], "DD-r²SCAN": [3.094, 3.094, 4.951], "r²SCAN": [3.107, 3.107, 4.979], "HSEsol": [3.093, 3.093, 4.946]}, "volume_per_atom_Å3": {"HSE06": 10.37, "DD-r²SCAN": 10.26, "r²SCAN": 10.41, "HSEsol": 10.25}, "bulk_modulus_GPa": {"HSE06": 212, "DD-r²SCAN": 220, "r²SCAN": 210, "HSEsol": 217}, "elastic_constants_in_HSE06_GPa": {"C11": 406, "C12": 140, "C13": 110, "C33": 381, "C44": 123, "C66": 133}, "band_gap_eV": {"HSE06": 5.62, "DD-r²SCAN": 6.79, "r²SCAN": 4.91, "HSEsol": 5.69}, "gap_under_pressure_meV_per_GPa": {"HSE06": 43.7, "DD-r²SCAN": 43.8, "r²SCAN": 42.1, "HSEsol": 42.6, "G₀W₀": 47.5}, "dipole_to_add_per_unit_charge_for_the_conduction_band_in_HSE06_eV": [12.2, 12.2, 4.4, 0.0, 0.0, 0.0]}, "states": [{"charge": 1, "net_spin_μB": 1, "structure_in_HSE06": {"point_group_within_0.04_Å": "1", "in_words": "One Y has 4 N at 2.13 to 2.21 Å, and lies 0.16 Å from a site of Al, which in the perfect crystal has 4 neighbours at a mean 1.89 Å. One Sc has 4 N at 2.02 to 2.07 Å, and lies 0.18 Å from a site of Al, which in the perfect crystal has 4 neighbours at a mean 1.89 Å. The host's other largest moves are N by 0.47 Å. The largest moments, in μB, are 0.58 on N.", "nearest_atoms_Å": ["Sc 0.87 0.45 -1.27", "Y -0.87 -0.45 1.27", "N 2.53 -0.58 -1.76", "N 0.81 2.41 -1.76", "N 0.97 0.51 0.79", "N -0.91 -0.56 -1.62", "N -0.75 -2.51 0.72", "N -0.76 -0.48 3.45", "N -2.69 0.64 0.65"]}, "Bader_charges_and_volumes_in_HSE06": "Y +1.99 e and 12.7 Å³; Sc +1.92 e and 8.9 Å³; the perfect host's Al +2.48 e and 3.7 Å³; the perfect host's N -2.48 e and 17.0 Å³", "elastic_dipole_eV": {"HSE06": [26.2, 25.9, 23.4, -0.5, 1.3, -0.9], "DD-r²SCAN": [27.7, 27.3, 24.4, -0.5, 1.5, -1.0], "HSEsol": [26.0, 25.7, 22.9, -0.5, 1.3, -1.0]}, "relaxation_volume_Å3": {"HSE06": 19.0, "DD-r²SCAN": 19.2, "HSEsol": 18.3}, "relaxation_volume_with_the_Fermi_level_at_the_conduction_band_Å3": {"HSE06": 26.0, "DD-r²SCAN": 26.2, "HSEsol": 25.1}, "slopes_of_the_formation_energy": {"meV_per_%_of_biaxial_strain": {"(0 0 1)": {"HSE06": -386, "DD-r²SCAN": -413, "HSEsol": -378}}, "meV_per_%_of_strain_under_uniaxial_stress": {"[1 0 0]": {"HSE06": -139, "DD-r²SCAN": -149, "HSEsol": -135}, "[1 1 0]": {"HSE06": -126, "DD-r²SCAN": -135, "HSEsol": -121}, "[0 1 0]": {"HSE06": -146, "DD-r²SCAN": -157, "HSEsol": -143}}}}, {"charge": 0, "net_spin_μB": 0, "structure_in_HSE06": {"point_group_within_0.1_Å": "m", "in_words": "One Y has 4 N at 2.15 to 2.19 Å and 2 Al at 3.11 Å, and lies on a site of Al, which in the perfect crystal has 4 neighbours at a mean 1.89 Å. One Sc has 4 N at 2.02 to 2.07 Å, and lies 0.18 Å from a site of Al, which in the perfect crystal has 4 neighbours at a mean 1.89 Å.", "nearest_atoms_Å": ["Sc 0.82 0.47 -1.29", "Y -0.82 -0.47 1.29", "N 2.49 -0.56 -1.79", "N 0.76 2.44 -1.79", "N 0.98 0.57 0.74", "N -0.94 -0.54 -1.67", "N -2.59 0.58 0.67", "N -0.80 -2.54 0.67", "N -0.79 -0.46 3.49", "Al -2.46 0.47 -1.18", "Al -0.82 -2.36 -1.18"]}, "Bader_charges_and_volumes_in_HSE06": "Y +1.99 e and 12.6 Å³; Sc +1.92 e and 8.9 Å³", "elastic_dipole_eV": {"HSE06": [29.7, 30.0, 17.9, 0.2, 0.4, -0.3], "DD-r²SCAN": [31.2, 31.6, 18.7, 0.3, 0.5, -0.3], "r²SCAN": [29.7, 30.0, 18.0, 0.3, 0.5, -0.3], "HSEsol": [29.6, 30.0, 17.4, 0.2, 0.4, -0.3]}, "relaxation_volume_Å3": {"HSE06": 19.2, "DD-r²SCAN": 19.3, "r²SCAN": 19.4, "HSEsol": 18.6}, "slopes_of_the_formation_energy": {"meV_per_%_of_biaxial_strain": {"(0 0 1)": {"HSE06": -494, "DD-r²SCAN": -523, "r²SCAN": -498, "HSEsol": -491}}, "meV_per_%_of_strain_under_uniaxial_stress": {"[1 0 0], [1 1 0]": {"HSE06": -173, "DD-r²SCAN": -184, "r²SCAN": -176, "HSEsol": -171}, "[0 1 0]": {"HSE06": -180, "DD-r²SCAN": -191, "r²SCAN": -181, "HSEsol": -177}}}}, {"charge": -1, "net_spin_μB": 1, "structure_in_HSE06": {"point_group_within_0.04_Å": "1", "in_words": "One Sc has 4 N at 2.03 to 2.12 Å, and lies on a site of Al, which in the perfect crystal has 4 neighbours at a mean 1.89 Å. One Y has 4 N at 2.15 to 2.22 Å, 1 Sc at 3.06 Å and 2 Al at 3.08 to 3.10 Å, and lies on a site of Al, which in the perfect crystal has 4 neighbours at a mean 1.89 Å. The host's other largest moves are N by 0.34 Å and N by 0.33 Å. The largest moments, in μB, are 0.31 on Sc, 0.23 on Y and 0.10 on Al.", "nearest_atoms_Å": ["Y 1.53 -0.01 -0.01", "Sc -1.53 0.01 0.01", "N -0.10 -1.21 -0.74", "N -1.61 1.95 -0.67", "N -1.59 -0.06 2.12", "N -3.26 -1.04 -0.61", "N 1.58 2.04 -0.70", "N 3.34 -1.10 -0.66", "N 1.57 -0.06 2.21", "Al -0.02 2.65 0.03", "Al 1.55 1.81 -2.53"]}, "Bader_charges_and_volumes_in_HSE06": "Sc +1.67 e and 10.3 Å³; Y +1.83 e and 13.2 Å³", "elastic_dipole_eV": {"HSE06": [33.4, 35.7, 20.4, 0.4, -0.5, -0.9], "DD-r²SCAN": [34.8, 37.3, 21.6, 0.3, -0.5, -1.0], "r²SCAN": [33.2, 35.4, 20.5, 0.3, -0.4, -0.9], "HSEsol": [33.3, 35.6, 19.6, 0.3, -0.5, -0.9]}, "relaxation_volume_Å3": {"HSE06": 22.1, "DD-r²SCAN": 22.2, "r²SCAN": 22.2, "HSEsol": 21.3}, "relaxation_volume_with_the_Fermi_level_at_the_conduction_band_Å3": {"HSE06": 15.1, "DD-r²SCAN": 15.2, "r²SCAN": 15.5, "HSEsol": 14.5}, "slopes_of_the_formation_energy": {"meV_per_%_of_biaxial_strain": {"(0 0 1)": {"HSE06": -573, "DD-r²SCAN": -599, "r²SCAN": -573, "HSEsol": -571}}, "meV_per_%_of_strain_under_uniaxial_stress": {"[1 0 0]": {"HSE06": -189, "DD-r²SCAN": -197, "r²SCAN": -190, "HSEsol": -186}, "[1 1 0]": {"HSE06": -201, "DD-r²SCAN": -210, "r²SCAN": -202, "HSEsol": -198}, "[0 1 0]": {"HSE06": -221, "DD-r²SCAN": -233, "r²SCAN": -221, "HSEsol": -219}}}}], "levels": [{"transition": "(+1/0)", "above_the_valence_band_eV": {"HSE06": 0.1, "DD-r²SCAN": 0.61, "HSEsol": 0.08}, "growth_of_its_distance_from_the_valence_band_meV_per_GPa": {"HSE06": 1, "DD-r²SCAN": 1, "HSEsol": 2}, "growth_of_its_distance_from_the_conduction_band_meV_per_GPa": {"HSE06": 42, "DD-r²SCAN": 43, "HSEsol": 41}}, {"transition": "(0/-1)", "notes": ["These charges' lowest forms are different centres, on unlike sites, along unlike axes or with their parts exchanged. So this level and its shifts hold only if the defect can move from one to the other."], "above_the_valence_band_eV": {"HSE06": 5.34, "DD-r²SCAN": 5.89, "r²SCAN": 4.74, "HSEsol": 5.38}, "growth_of_its_distance_from_the_valence_band_meV_per_GPa": {"HSE06": 18, "DD-r²SCAN": 18, "r²SCAN": 18, "HSEsol": 17}, "growth_of_its_distance_from_the_conduction_band_meV_per_GPa": {"HSE06": 26, "DD-r²SCAN": 26, "r²SCAN": 24, "HSEsol": 25}}], "agreement_of_the_methods": "Each of the defect's volumes and slopes has 3 to 4 methods. Of the 19 that aren't close to zero, they agree on every sign, and their range is a median 6% of the largest size. They agree on the order of the charges' volumes.", "series_in_HSE06": {"hydrostatic_pressure": {"volume_change_%": [-1.5, 0.0, 1.5], "pressure_GPa": [3.27, 0.0, -3.08], "band_gap_eV": [5.761, 5.623, 5.485], "charge_+1": {"change_in_formation_energy_meV": [380, 0, -370], "the_same_at_the_conduction_band_meV": [518, 0, -508], "mean_distance_from_Y_to_its_4_nearest_N_Å": [2.158, 2.167, 2.176], "mean_distance_from_Sc_to_its_4_nearest_N_Å": [2.033, 2.041, 2.05]}, "charge_0": {"change_in_formation_energy_meV": [386, 0, -376], "mean_distance_from_Y_to_its_4_nearest_N_Å": [2.155, 2.163, 2.172], "mean_distance_from_Sc_to_its_4_nearest_N_Å": [2.03, 2.039, 2.048]}, "charge_-1": {"change_in_formation_energy_meV": [442, 0, -433], "mean_distance_from_Sc_to_its_4_nearest_N_Å": [2.068, 2.078, 2.088], "mean_distance_from_Y_to_its_4_nearest_N_Å": [2.178, 2.187, 2.196]}, "(+1/0)_above_the_valence_band_eV": [0.107, 0.102, 0.097], "(0/-1)_between_different_centres_above_the_valence_band_eV": [5.397, 5.341, 5.284]}, "biaxial_strain_on_(0 0 1)": {"strain_%": [-2.0, -1.0, 0.0, 1.0, 2.0], "stress_GPa": [-10.51, -5.05, 0.0, 4.65, 8.92], "volume_change_per_unit_strain": 1.42, "band_gap_eV": [6.014, 5.84, 5.623, 5.405, 5.189], "rise_of_the_valence_top_beyond_its_mean_slope_meV": [28, -2, 0, -4, -15], "charge_+1": {"change_in_formation_energy_meV": [764, 376, 0, -394, -800], "the_same_at_the_conduction_band_meV": [1155, 593, 0, -611, -1234], "mean_distance_from_Y_to_its_4_nearest_N_Å": [2.145, 2.156, 2.167, 2.179, 2.191], "mean_distance_from_Sc_to_its_4_nearest_N_Å": [2.018, 2.029, 2.041, 2.054, 2.067]}, "charge_0": {"change_in_formation_energy_meV": [966, 490, 0, -497, -994], "mean_distance_from_Y_to_its_4_nearest_N_Å": [2.142, 2.152, 2.163, 2.175, 2.186], "mean_distance_from_Sc_to_its_4_nearest_N_Å": [2.016, 2.027, 2.039, 2.052, 2.065]}, "charge_-1": {"change_in_formation_energy_meV": [1078, 567, 0, -578, -1162], "mean_distance_from_Sc_to_its_4_nearest_N_Å": [2.06, 2.069, 2.078, 2.088, 2.098], "mean_distance_from_Y_to_its_4_nearest_N_Å": [2.169, 2.178, 2.187, 2.198, 2.208]}, "(+1/0)_above_the_valence_band_eV": [0.304, 0.216, 0.102, -0.001, -0.092], "notes": ["At +1% and +2%, (+1/0) lies in the valence band, so the charge +1 isn't stable in the gap there, though the supercell holds it."], "(0/-1)_between_different_centres_above_the_valence_band_eV": [5.453, 5.418, 5.341, 5.26, 5.173]}, "uniaxial_stress_along_[1 0 0]_unless_another_is_named": {"strain_%": [-1.0, 0.0, 1.0], "stress_GPa": [-3.53, 0.0, 3.35], "volume_change_per_unit_strain": 0.51, "band_gap_eV": [5.698, 5.623, 5.544], "charge_+1": {"direction": ["[1 1 0]", null, "[0 1 0]"], "change_in_formation_energy_meV": [120, 0, -155], "the_same_at_the_conduction_band_meV": [195, 0, -234], "mean_distance_from_Y_to_its_4_nearest_N_Å": [2.163, 2.167, 2.172], "mean_distance_from_Sc_to_its_4_nearest_N_Å": [2.037, 2.041, 2.046]}, "charge_0": {"direction": ["[1 0 0]", null, "[0 1 0]"], "change_in_formation_energy_meV": [168, 0, -184], "mean_distance_from_Y_to_its_4_nearest_N_Å": [2.159, 2.163, 2.167], "mean_distance_from_Sc_to_its_4_nearest_N_Å": [2.035, 2.039, 2.044]}, "charge_-1": {"direction": ["[1 0 0]", null, "[0 1 0]"], "change_in_formation_energy_meV": [185, 0, -225], "mean_distance_from_Sc_to_its_4_nearest_N_Å": [2.076, 2.078, 2.082], "mean_distance_from_Y_to_its_4_nearest_N_Å": [2.185, 2.187, 2.192]}, "(+1/0)_above_the_valence_band_eV": [0.15, 0.102, 0.073], "(0/-1)_between_different_centres_above_the_valence_band_eV": [5.358, 5.341, 5.3]}}, "run_times": ["HSE06 relaxation and search for lower states of the perfect supercell, in the DFT code (300 atoms): 30 s on one H100.", "HSE06 relaxation and search for lower states, in the DFT code, 3 runs (300 atoms): 36 to 37 s each on one H100.", "HSE06 relaxations and searches for lower states under strain of the perfect supercell, in the DFT code, 5 runs (300 atoms): 50 to 97 s each on one H200.", "HSE06 relaxations and searches for lower states under strain, in the DFT code, 3 runs (300 atoms): 200 to 234 s each on one H100.", "DD-r²SCAN relaxation and search for lower states of the perfect supercell, in the DFT code (300 atoms): 43 s on one H200.", "DD-r²SCAN relaxation and search for lower states, in the DFT code, 3 runs (300 atoms): 43 to 52 s each on one H100.", "r²SCAN relaxation and search for lower states of the perfect supercell, in the DFT code (300 atoms): 66 s on 16 vCPUs (AMD EPYC).", "r²SCAN relaxation and search for lower states, in the DFT code, 3 runs (300 atoms): 182 to 466 s each on 16 vCPUs (AMD EPYC 9755, Intel Xeon 6975P-C).", "HSEsol relaxation and search for lower states of the perfect supercell, in the DFT code (300 atoms): 36 s on one H200.", "HSEsol relaxation and search for lower states, in the DFT code, 3 runs (300 atoms): 51 to 67 s each on one H100."]}